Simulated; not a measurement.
{"formula": "InTa6Cl18", "space_group": "R-3", "property": "effective masses", "method": {"name": "r²SCAN without spin–orbit coupling or phonons, as the bare bands' conductivity masses, averaged over each edge's carriers at 300 K", "program": "The DFT code and BoltzTraP2 26.3.1"}, "notes": ["A carrier's mass is the harmonic mean over directions.", "The distance to the next band is the least at one k-point, among the states within 0.1 eV of the edge.", "The moments are held in their order, which a real crystal may have lost at 300 K. Another order, even of nearly the same energy, can halve or double a heavy mass.", "Values are capped at 50 mₑ. A heavier mass is only rough, and the interpolation's noise can make it far too light.", "The remaining notes are on the crystal's structure and ground state.", "r²SCAN can choose the wrong magnetic order, or give one to a crystal that really has none."], "caution": "Some of these results are doubtful; see the notes after them.", "values": {"electron_mass_mₑ": "over 50", "electron_masses_by_direction_mₑ": {"in the ab plane": "over 50", "along c": "over 50"}, "electron_density_of_states_mass_mₑ": 12, "effective_density_of_conduction_states_at_300_K_per_cm3": 1.1e+21, "distance_to_the_next_conduction_band_of_its_spin_eV": 0.75, "hole_mass_mₑ": "over 50", "hole_masses_by_direction_mₑ": {"in the ab plane": "over 50", "along c": "over 50"}, "hole_density_of_states_mass_mₑ": 10, "effective_density_of_valence_states_at_300_K_per_cm3": 8e+20, "distance_to_the_next_valence_band_of_its_spin_eV": 1.17}, "structure": {"cell": {"a": 9.3, "c": 25.055}, "sites": [["In", "3a", 0, 0, 0], ["Ta", "18f", 0.0461, 0.1991, 0.5475], ["Cl", "18f", 0.024, 0.2367, 0.9417], ["Cl", "18f", 0.0493, 0.2522, 0.1676], ["Cl", "18f", 0.0531, 0.2338, 0.3889]], "relaxed_in": "r²SCAN", "starting_structure": "a guess, made by putting other elements into another crystal's structure, and relaxing or resizing it with learned potentials"}, "ground_state": {"method": "r²SCAN", "program": "dft", "energy_above_hull_meV_per_atom": 2, "magnetic_order": "antiferromagnetic"}, "notes_on_the_results": {"notes": ["Electrons: 70 mₑ in the ab plane and 930 along c, with a harmonic mean of 100. Their density-of-states mass, with all bands and valleys, is 12.2 mₑ. At the edge's own wavevector, the next band of its spin lies 0.95 eV higher. Among the states within 0.1 eV of the edge, that vertical distance falls to about 0.75 eV.", "Holes: 80 mₑ in the ab plane and 720 along c, with a harmonic mean of 110. Their density-of-states mass, with all bands and valleys, is 10.0 mₑ. At the edge's own wavevector, the next band of its spin lies 1.22 eV lower. Among the states within 0.1 eV of the edge, that vertical distance falls to about 1.17 eV.", "The gap of these bands, 0.28 eV, is well under HSE06's, 0.69, so their edges may be other states than the real ones, or have other shapes.", "The magnetic cell is twice as large as the crystal's primitive cell. That folds the bands, so the next band can be the same one, brought from another wavevector.", "The remaining notes are on the crystal's structure and ground state.", "Each spin is spread over several atoms or lies between them. The spin density's absolute value adds up to 1.15 μB per formula unit, and the moments within atomic spheres, without their signs, to 0.57. The state that counts as parallel spins has a net moment of 1.00 μB per formula unit.", "The ground state's band edges weren't searched for again with spin–orbit coupling, so its gap with that may be too wide.", "In r²SCAN, a gap as narrow as this crystal's is often half the real one, or less."], "on_the_method": {"known_error": "We have no test on magnets or on bands as narrow as its electrons' and holes', whose masses depend strongly on the functional, and whose real carriers often hop as small polarons."}}, "run_times": {"this_property": ["r²SCAN single point with band energies, 4 runs (50 atoms, 32 k-points, spin-polarised): from 75 s (bands at 9 k-points) to 8.1 min (bands at 320 k-points) on 16 vCPUs (Intel Xeon), summing to 18 min.", "r²SCAN single point with band energies (50 atoms, 32 k-points, bands at 1 k-point, spin-polarised): 82 s on 4 vCPUs (Intel Xeon).", "BoltzTraP2, band interpolation and Boltzmann transport (50 atoms, 4 bands, 9 irreducible k-points): 4 s on 4 vCPUs (AMD EPYC).", "Together these used 5.0 vCPU-hours."]}}